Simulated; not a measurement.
{"formula": "Li3CmI6", "space_group": "C2", "property": "Bader charges", "method": {"name": "r²SCAN+rVV10, with Bader's analysis of the density", "program": "our DFT code", "known_error": "In our tests on over 100 crystals, our DFT code's and VASP's mean charges of an element differed by 0.01 e in the median, and by about 0.3 e at most, in perchlorates, where our DFT code's match a calculation with all the electrons."}, "notes": ["A Bader charge is not an oxidation state: in a salt it's usually smaller, and in an alloy it also counts how the atoms share the space.", "Our own script averages the atoms' charges, and gives any maximum of the density on a bond between two like atoms of a non-metal or metalloid to those atoms.", "The values leave out spin–orbit coupling.", "The remaining notes are on the crystal's structure and ground state.", "Nearly all the compounds of Cm from which the hull is built are copies of like elements' compounds, so a missing competing phase is likelier than usual.", "The gap of a halide in r²SCAN+rVV10 is typically 25 to 35% too narrow, by our tests.", "With spin–orbit coupling a gap in r²SCAN+rVV10 is usually too narrow, so it needn't be nearer the real one than the gap without.", "r²SCAN+rVV10 can choose the wrong magnetic order, or give one to a crystal that really has none."], "caution": "The crystal's structure or ground state is in some doubt; see the notes after the results.", "structure": {"cell": {"a": 7.424, "b": 12.885, "c": 7.408, "beta": 109.48}, "sites": [["Li", "2a", 0, 0, 0], ["Li", "2a", 0, 0.3424, 0], ["Li", "2b", 0, 0.8306, 0.5], ["Cm", "2a", 0, 0.6732, 0], ["I", "4c", 0.2469, 0.8439, 0.2557], ["I", "4c", 0.2416, 0.1777, 0.2492], ["I", "4c", 0.2545, 0.5023, 0.2452]], "relaxed_in": "r²SCAN+rVV10", "starting_structure": "a guess, made by putting other elements into another crystal's structure, with its cell estimated from like compounds, by learned potentials and a fit to DFT's volumes"}, "values": {"mean_charges_e": {"Li": 0.91, "Cm": 1.79, "I": -0.75}, "mean_basin_volumes_Å3": {"Li": 4.3, "Cm": 21.2, "I": 49.8}}, "ground_state": {"method": "r²SCAN+rVV10", "program": "our DFT code", "energy_above_hull_meV_per_atom": 7, "magnetic_order": "ferromagnetic", "kind_of_order_is_decided_in_this_method": false}, "notes_on_the_results": {"notes": ["The remaining notes are on the crystal's structure and ground state.", "The magnetic order is undecided, since the lowest states are too close to rank with confidence. The spins lie 7.4 Å or more apart and hardly couple, so they would be paramagnetic at all but the lowest temperatures.", "The gap depends on the order: in r²SCAN+rVV10 and on the same k-points, another state, with opposed spins and no net moment, has a gap that is 0.09 eV wider."]}, "run_times": {"this_property": ["Our DFT code, r²SCAN+rVV10 single point with Bader charges (10 atoms, 180 k-points, spin-polarised): 85 s on 16 vCPUs (Intel Xeon)."]}}